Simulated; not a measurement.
{"reaction": "Ta((CH3)3CN)(N(CH3)2)3 + BH3 → TaH(BH2NC(CH3)3)(N(CH3)2)3", "what": "Addition in the gas: the B–H bond of BH3 adds across Ta=(CH3)3CN, with H going to Ta.", "abbreviations": {"(CH3)3CN": "tert-butylimido, bound by N"}, "about": "One reaction of two uncharged molecules in the gas. The first is a precursor for atomic layer or chemical vapour deposition, a fragment of one or the product of its earlier exchanges, and the other a co-reactant, etchant, by-product or radical that it may meet. Such reactions run where doses overlap, and are only analogues of those on a surface. The reaction was listed by rule, so the same pair may react faster in another way, and its molecules may never have been made. Each is taken as a monomer, though some, such as BH3 and many of Al's, dimerise. Formulas show which atoms are joined, and no multiple bonds.", "method": {"program": "PySCF 2.15.1, in Gaussian basis sets with density fitting. Elements beyond Kr have scalar-relativistic core potentials, and lighter ones no relativity.", "search": "The learned potential OrbMol-v2 searched each molecule's shapes, conformers and spins. It sought the path from random guesses with the bonds half made, and by drawing the free molecules together, and followed each saddle down on both sides. Isomers of one complex are taken to interconvert freely.", "structures": "The lowest few forms of each molecule and the lowest path's saddles were relaxed in ωB97X-D3(BJ), in def2-TZVP with def2-SVP on C and H. So were that path's intermediates, and the reactants' complex and the deepest one where the potential binds them by over 34 kJ/mol, in one whole spin. That functional also gave the harmonic vibrations (by finite differences), the dipoles, the Mayer bond orders and the Hirshfeld charges, whose free atoms are spherical, spin-restricted Hartree–Fock ones.", "energies": "Single points on those structures in def2-TZVPD, with no counterpoise correction. ωB97M-V is the main method, and each molecule has the spin that is lowest in it. Open shells are unrestricted, and so is a singlet saddle, pair's complex or molecule with a partly filled d shell, where ωB97X-D3(BJ) finds that lower. Those states were tested for stability only in that functional, from which the others start. The d⁰ molecules of Cr, Ru and Os were tested too, unless a doubt says otherwise, but are taken as open shells only where all four functionals prefer that by 8 kJ/mol or more, since exact exchange favours it. Other singlet molecules are restricted and untested. r²SCAN has no exact exchange, and usually puts barriers too low. Spin–orbit coupling is left out, but for the levels of free O, OH and halogen atoms, which are from separate first-order PBE0 runs in our DFT code.", "thermal_terms": "Ideal gases at 1 bar, of rigid rotors with unscaled harmonic vibrations, each in one conformer. The entropy of modes under about 100 cm⁻¹ is damped by Grimme's formula. All the methods share these terms.", "rates": "Transition-state theory from the free reactants over each saddle, with Eckart's tunnelling. That is in series with their meeting, as hard spheres 5 Å across, and with the products' parting, by detailed balance with such a meeting (or for a single product, with its falling apart at kT/h). They're forward rates, in the limit of high pressure, with any complex in a steady state. An error of 10 kJ/mol changes one eightfold at 300 °C. The shared entropies' error can be tenfold too, and isn't in the spread."}, "known_errors": ["Against measurements on small molecules, ωB97M-V missed three of our five marks. Its reaction enthalpies are off by 7 kJ/mol on average (8%) in 27 cases with no transition metal, which passed, and by 20 (24%) in 14 with one, which missed. Its 16 rates of abstraction are off threefold on average, which passed. Its 12 other rates are off twentyfold, and their changes between like cases by 106%, which missed. The worst are its only two of transition metals: Ti(NMe2)4 with NH3 is ten million times too slow, for no known reason, and Fe(CO)4 with H2, which changes spin, 20,000 times too fast. Its 20 activation energies are off by 7 kJ/mol (42%), which missed. In that order CCSD(T), which lacks that Ti case, is off by 6%, 16%, elevenfold, eightfold and 21%. Four more cases have no calculated rate. Nearly all the rates are of silanes and germanes, and none is of Mo, W, Ru, Rh or Ir, nor of an exchange between centres, a silylation, an addition to an oxo or a transfer of O.", "In 47 random cases with a rate, most of them small, a separate search from other random starts gave one over ten times higher in 1 (2%), by 300,000 times, and over ten times lower in 2.", "DFT refines only the potential's lowest saddle for a stage, unless that fails. "], "molecules": {"Ta((CH3)3CN)(N(CH3)2)3": {"spin": "singlet", "charges_e": ["Ta +0.67"], "dipole_D": 1.52, "symmetry_number": 3}, "BH3": {"spin": "singlet", "reacting_bonds": ["B–H 1.20 Å, order 0.98"], "charges_e": ["B +0.18"], "dipole_D": 0.0, "symmetry_number": 6}, "TaH(BH2NC(CH3)3)(N(CH3)2)3": {"spin": "singlet", "reacting_bonds": ["Ta–H 1.77 Å, order 0.99", "B–N 1.37 Å, order 1.39"], "charges_e": ["Ta +0.62", "B +0.10"], "dipole_D": 2.48, "symmetry_number": 1}}, "the_parted_bond_in_the_product": "B–H 3.21 Å, order 0.00", "reaction_enthalpy_at_298_K_kJ_mol": {"ωB97M-V": -134.7, "PW6B95-D3(BJ)": -135.6, "PBE0-D3(BJ)": -134.9, "r²SCAN-D4": -135.9, "range": "1.2 kJ/mol, 1% of their mean size", "signs": "agree"}, "of_which_zero_point_kJ_mol": 18.3, "reaction_entropy_at_298_K_J_mol_K": -174.8, "ωB97M-V_reaction_free_energy_at_1_bar_kJ_mol": {"100 °C": -69.8, "200 °C": -52.9, "300 °C": -36.2, "400 °C": -19.7}, "paths": [{"whole_spin": "singlet", "tries": 124, "path": "The lowest found. A lower one may exist.", "stages": [{"no_barrier": "On the potential the free reactants can fall together into an intermediate with both the old and the new bonds with no barrier. ωB97X-D3(BJ) single points at 22 places on that approach, from +10 to -190 kJ/mol over those molecules in their lowest spins, show none over 4 kJ/mol, though one between two of them wouldn't show, and that functional and basis tend to bind more than ωB97M-V does."}, {"imaginary_mode_cm-1": "201i", "enthalpy_over_the_free_reactants_at_298_K_kJ_mol": {"ωB97M-V": -100.6, "PW6B95-D3(BJ)": -104.8, "PBE0-D3(BJ)": -109.2, "r²SCAN-D4": -108.7, "range": "8.6 kJ/mol, 8% of their mean size", "signs": "agree"}, "of_which_zero_point_kJ_mol": 13.8, "entropy_at_298_K_J_mol_K": -174.9, "parting": ["B–H 1.95 Å, order 0.18"], "forming": ["Ta–H 1.81 Å, order 0.79", "B–N 1.41 Å, order 1.21"], "other_bonds_between_the_two": ["Ta–B 2.43 Å, order 0.32", "Ta–H 2.30 Å, order 0.15"], "charge_on_the_first_reactants_atoms_e": 0.13, "structure_Å": "Ta 0.00 0.00 0.00; C -2.08 2.71 -1.49; H -1.54 2.92 -0.56; H -2.32 3.66 -1.98; H -3.03 2.21 -1.23; C -1.24 1.81 -2.41; C 0.09 2.49 -2.73; H 0.71 1.86 -3.38; H 0.66 2.70 -1.81; H -0.07 3.46 -3.24; C -2.03 1.55 -3.70; H -2.97 1.03 -3.48; H -2.27 2.50 -4.21; H -1.44 0.93 -4.40; N -1.01 0.52 -1.72; C 1.48 -1.04 2.33; H 0.56 -0.58 2.72; H 2.34 -0.54 2.83; H 1.49 -2.10 2.66; N 1.57 -0.92 0.89; C 2.79 -1.52 0.39; H 3.68 -1.06 0.87; H 2.83 -2.60 0.61; H 2.87 -1.38 -0.70; C -2.70 -0.85 0.69; H -3.22 -1.36 -0.14; H -2.78 0.23 0.50; H -3.24 -1.07 1.63; N -1.31 -1.26 0.79; C -1.16 -2.69 0.98; H -1.67 -3.02 1.91; H -0.10 -2.95 1.05; H -1.61 -3.25 0.14; C -0.94 2.17 2.03; H -0.47 2.21 3.03; H -1.29 3.19 1.79; H -1.81 1.51 2.10; N -0.01 1.68 1.04; C 1.21 2.47 0.93; H 1.74 2.53 1.89; H 0.99 3.50 0.58; H 1.90 2.02 0.20; B -0.33 -0.55 -2.34; H 1.27 -0.18 -1.28; H 0.04 -0.64 -3.48; H -0.29 -1.57 -1.65"}], "lowest_complexes_found": [{"what": "the reactants' complex", "enthalpy_over_the_free_reactants_at_298_K_kJ_mol": {"ωB97M-V": -189.7, "PW6B95-D3(BJ)": -195.0, "PBE0-D3(BJ)": -200.9, "r²SCAN-D4": -195.6, "range": "11.2 kJ/mol, 6% of their mean size", "signs": "agree"}, "entropy_at_298_K_J_mol_K": -158.8, "parting": ["B–H 1.26 Å, order 0.74"], "forming": ["Ta–H 2.15 Å, order 0.19", "B–N 3.67 Å, order 0.00"], "other_bonds_between_the_two": ["Ta–B 2.41 Å, order 0.28", "N–B 1.56 Å, order 0.84"], "charge_on_the_first_reactants_atoms_e": 0.2}, {"what": "an intermediate with both the old and the new bonds", "enthalpy_over_the_free_reactants_at_298_K_kJ_mol": {"ωB97M-V": -171.5, "PW6B95-D3(BJ)": -175.4, "PBE0-D3(BJ)": -182.8, "r²SCAN-D4": -179.3, "range": "11.3 kJ/mol, 6% of their mean size", "signs": "agree"}, "entropy_at_298_K_J_mol_K": -161.9, "parting": ["B–H 1.27 Å, order 0.67"], "forming": ["Ta–H 2.10 Å, order 0.28", "B–N 1.56 Å, order 0.66"], "other_bonds_between_the_two": ["Ta–B 2.55 Å, order 0.23"], "charge_on_the_first_reactants_atoms_e": 0.32}]}], "rates": {"°C": [100, 200, 300, 400], "log10_rate_constant_cm3_per_molecule_and_s": {"ωB97M-V": [-9.2, -9.2, -9.1, -9.1], "PW6B95-D3(BJ)": [-9.2, -9.2, -9.1, -9.1], "PBE0-D3(BJ)": [-9.2, -9.2, -9.1, -9.1], "r²SCAN-D4": [-9.2, -9.2, -9.1, -9.1], "range": [0.0, 0.0, 0.0, 0.0]}, "ωB97M-V_log10_chance_per_collision": [0.0, 0.0, 0.0, 0.0], "ωB97M-V_limited_at_300_°C_by": "the reactants' meeting, so this is only a ceiling, and the need to line up can make the real rate far lower", "ωB97M-V_tunnelling_factor_at_the_highest_saddle": [1.0, 1.0, 1.0, 1.0]}, "doubts": ["A single product has to lose its energy in collisions, so at a reactor's low pressure the rate can be far lower, or the product may fall apart in another way.", "Some of these results are doubtful; see the notes after them."], "notes_on_the_results": {"doubts": ["On the potential the singlet saddle's descent towards the products stops in a strained form, about 28 kJ/mol over them. The way between the two wasn't sought, so the barrier may be higher.", "Its highest saddle lies below the free reactants in electronic energy, where transition-state theory overstates the rate.", "At 100 °C and 1 bar a complex's free energy in ωB97M-V is 61 kJ/mol under both the free reactants' and the products'. So once collisions have cooled it the pair can be held there, and the products may come far more slowly than this rate, which counts only free reactants."]}, "run_times": ["search over shapes, conformers and spins, with the learned potential OrbMol-v2, 2 runs (42 to 46 atoms): 234 to 385 s each on 16 vCPUs (AMD EPYC).", "ωB97X-D3(BJ) relaxations and vibrations, and single points in four functionals, in PySCF, 2 runs (42 to 46 atoms): 6,239 to 10,013 s each on 32 vCPUs (AMD EPYC).", "search over shapes, conformers and spins, with the learned potential OrbMol-v2 (4 atoms): 12 s on 4 vCPUs (AMD EPYC).", "ωB97X-D3(BJ) relaxations and vibrations, and single points in four functionals, in PySCF (4 atoms): 14 s on 4 vCPUs (AMD EPYC).", "search for a reaction's path, with the learned potential OrbMol-v2 (46 atoms): 2,785 s on 16 vCPUs (Intel Xeon).", "ωB97X-D3(BJ) single points along a path, in PySCF (46 atoms): 1,407 s on 32 vCPUs (Intel Xeon).", "ωB97X-D3(BJ) saddle search and vibrations, and single points in four functionals, in PySCF (46 atoms): 7,829 s on 32 vCPUs (AMD EPYC).", "ωB97X-D3(BJ) relaxation of a complex, its vibrations, and single points in four functionals, in PySCF, 2 runs (46 atoms): 10,939 to 10,968 s each on 32 vCPUs (AMD EPYC)."]}